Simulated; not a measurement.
{"material": "P2₁2₁2₁ KAs(010) on I4/mmm Bi₂O₂Se(112)", "family": "junctions of semiconductors and insulators", "design": {"substrate": "Bi2O2Se", "film": "KAs", "fit": 1}, "method": "One abrupt interface between two stoichiometric slabs in vacuum, at 0 K, with the film strained to the substrate. Indices are on the axes of each space group's standard setting. Each crystal was relaxed beforehand in r²SCAN+rVV10 in VASP. The learned potential PET-MAD ranked its faces and endings, and with D3 chose the arrangement, and but for magnetic metals and some other magnets set the film's thinning and inner displacements and each slab's far face, which DFT holds as they are. r²SCAN+rVV10 in our DFT code (PAW, 480 eV, dipole correction) relaxed up to 6 Å on each side of the interface, and the same atoms of each slab alone, for up to three pairs of endings. The values are those of the pair with the highest work of separation less the cost of its two cuts, which is the potential's less what the bare slabs gain in DFT. Band edges are those of the unstrained bulk crystals in HSE06, plus any spin–orbit shift, lined up by the atoms' potentials in each slab's middle, and followed to the interface along any field there. The spin–orbit shifts of Bi₂O₂Se are HSE06's own, on that build. They're how far the whole zone's edges move, against the mean potential, when the coupling is turned on. The spin–orbit shifts of KAs are from r²SCAN in VASP.", "check_against_measurements": {"summary": "The valence offsets were compared with published measurements on 103 pairs, whatever face was measured, and the conduction offsets on 40, many of them derived from measured gaps. They were 0.91 and 0.93 eV off (root mean square). Half of the valence offsets were within 0.38 eV, but 19 missed by over 1 eV, and the worst by 3.9 eV. Sorted afterwards, those with a face that is said to be made neutral by a partly filled plane, or with a warning of a field, did no better than predicting no change, and those with a gap of over 6 eV were about 1.2 eV off. The work and the dipole are unchecked. About a fifth of the library was added after this comparison: most of its magnets, ordered alloys and semimetals, every crystal of over 24 atoms, and those with Pr, Nd or a noble gas.", "properties": {"valence offset": {"bar": "missed, with a mean error in a change of 0.92 eV, against a bar of 0.35 and 1.76 for predicting no change", "least_change_taken_as_resolved": "0.95 eV"}, "conduction offset": {"bar": "missed, with a mean error in a change of 0.70 eV, against a bar of 0.35 and 1.42 for predicting no change", "least_change_taken_as_resolved": "0.95 eV"}}}, "known_limit": "Our DFT code often warns that a k-mesh, which is shifted off Γ, lacks the crystal's symmetry. For 107 bulk crystals with that warning, the HSE06 gaps were within 0.1 eV of VASP's. Its effect on the slabs is untested.", "warnings": ["Nothing tests how far the two crystals would react in time, or whether this interface could be grown. Other faces, endings or oxygen contents can give very different values."], "caution": "Some of these results are doubtful; see the notes after them.", "substrate": {"formula": "Bi2O2Se", "space_group": "I4/mmm", "lattice_lengths_A": [3.884, 3.884, 12.224], "face": "(112)", "cells_in_the_ending": 1, "outer_planes_before_relaxing": "Bi, O₂Se at 0.7 Å, Bi at 1.5 Å, Bi at 2.5 Å", "on_the_relaxed_bare_face": "each element's outermost atom lies at a depth of 0.0 Å for Bi, 0.3 Å for O and 0.4 Å for Se", "hse06_gap_eV": 0.86, "r2scan_rvv10_gap_without_spin_orbit_coupling_eV": 0.85, "spin_orbit_coupling_included": true, "bare_ionisation_energy_eV": 5.27, "bare_electron_affinity_eV": 4.41}, "film": {"formula": "KAs", "space_group": "P2_12_12_1", "lattice_lengths_A": [6.401, 6.633, 11.551], "face": "(010)", "cells_in_the_ending": 1, "outer_planes_before_relaxing": "K, As at 1.1 Å, KAs at 1.8 Å, KAs at 2.9 Å (the cut goes through a plane of K₂As, and leaves it partly filled, with K)", "on_the_relaxed_bare_face": "each element's outermost atom lies at a depth of 0.0 Å for K and 1.0 Å for As", "note": "The lattice lengths are the unstrained crystal's, and the bare levels the strained film's.", "hse06_gap_eV": 1.35, "r2scan_rvv10_gap_without_spin_orbit_coupling_eV": 1.0, "spin_orbit_coupling_included": true, "bare_ionisation_energy_eV": 2.45, "bare_electron_affinity_eV": 1.1}, "fit": "1 cell of KAs(010) on 2 of Bi₂O₂Se(112), with [100] along [11-1], in 73.6 Å² and 146 atoms; the film is strained by +4.7% and −4.9% in the plane and +0.2% along its normal", "values": {"valence_offset_eV": null, "conduction_offset_eV": null, "work_of_separation_J_per_m2": 0.63, "shortest_distance_across_A": 2.53, "interface_dipole_eV": null, "alignment": null}, "standard_errors": {"valence_offset_eV": null, "conduction_offset_eV": null, "interface_dipole_eV": null}, "definitions": {"valence_offset_eV": "The film's valence edge less the substrate's.", "conduction_offset_eV": "The film's conduction edge less the substrate's.", "work_of_separation_J_per_m2": "The energy to part the interface into two relaxed slabs, with the film still strained.", "shortest_distance_across_A": "The shortest distance between an atom of the substrate and one of the film.", "interface_dipole_eV": "How far joining raises the film's levels against the substrate's, from where a common vacuum level puts them.", "standard_errors": "Rough allowances for tied endings, a field in a slab, charge in r²SCAN's bands or a semimetal's gap on the k-mesh. They aren't statistical, and leave out the method's own error."}, "search": ["the learned potential PET-MAD, with D3's dispersion, relaxed 32 placings, and has a work of separation of 0.69 J/m² for this one", "Bi₂O₂Se ends, before relaxing and in one cell of its face, in Bi, O₂Se at 0.7 Å, Bi at 1.5 Å, Bi at 2.5 Å", "KAs ends, before relaxing and in one cell of its face, in K, As at 1.1 Å, KAs at 1.8 Å, KAs at 2.9 Å (the cut goes through a plane of K₂As, and leaves it partly filled, with K)", "KAs is chiral, and the search may have laid it in either hand"], "other_endings": [], "bonding": "shortest distance across 2.53 Å (K–O, the film's atom first); contacts within 1.17 times their covalent radii and 0.7 Å of both atoms' shortest: K–O 5.4 per nm² at 2.53–2.73 Å, As–Bi 1.4 per nm² at 2.94 Å, K–Se 1.4 per nm² at 3.12 Å", "structure": {"cell_A": [[0.0, 6.701, 0.0], [-10.987, 0.0, 0.0], [0.0, 0.0, 60.48]], "symbols": "Bi O O Se Bi Bi O O Se Bi Bi O O Se Bi Bi O O Se Bi Bi O O Se Bi Bi O O Se Bi Bi O O Se Bi Bi O O Se Bi Bi O O Se Bi Bi O O Se Bi Bi O O Se Bi Bi O O Se Bi Bi O O Se Bi Bi O O Se Bi Bi O O Se Bi Bi O O Se Bi Bi O O Se Bi Bi O O Se Bi K As K As As K K As As K K As As K K As As K K As As K K As As K K As As K K As As K K As As K K As As K K As As K K As As K K As As K As K", "substrate_atoms": 90, "positions_from_the_learned_potential_A": [[-2.75, 0.8, 7.0], [-1.44, 5.79, 7.34], [-4.06, 5.79, 7.34], [-0.01, 2.23, 7.36], [-2.75, 4.15, 7.98], [-0.0, 6.31, 8.93], [-4.1, 4.52, 9.75], [-1.4, 4.52, 9.74], [-2.75, 1.18, 9.73], [-10.99, 2.85, 10.43], [-2.75, 5.12, 11.53], [-1.37, 3.41, 12.26], [-4.12, 3.41, 12.26], [-0.0, 0.05, 12.26], [-2.75, 1.69, 13.0], [-0.0, 3.99, 14.03], [-4.12, 2.28, 14.77], [-1.37, 2.28, 14.77], [-2.75, 5.63, 14.77], [-0.0, 0.57, 15.5], [-2.75, 2.87, 16.54], [-1.37, 1.15, 17.27], [-4.12, 1.15, 17.27], [-0.0, 4.5, 17.27], [-2.75, 6.14, 18.01], [-0.0, 1.74, 19.04], [-4.12, 0.03, 19.78], [-1.37, 0.03, 19.78], [-2.75, 3.38, 19.78], [0.0, 5.01, 20.51], [-2.75, 0.61, 21.55], [-1.37, 5.6, 22.28], [-4.12, 5.6, 22.28], [0.0, 2.25, 22.28], [-2.74, 3.87, 22.94], [-0.04, 6.18, 24.07], [-4.1, 4.47, 24.79], [-1.37, 4.46, 24.78], [-2.76, 1.09, 24.76], [-10.98, 2.75, 25.53], [-2.71, 4.89, 26.54], [-1.36, 3.25, 27.23], [-4.0, 3.22, 27.23], [-5.58, 0.17, 27.41], [-2.54, 1.48, 27.77], [-8.24, 0.8, 7.0], [-6.93, 5.79, 7.34], [-9.55, 5.79, 7.34], [-5.5, 2.23, 7.36], [-8.24, 4.15, 7.98], [-5.5, 6.31, 8.93], [-9.59, 4.52, 9.75], [-6.89, 4.52, 9.74], [-8.24, 1.18, 9.73], [-5.49, 2.85, 10.43], [-8.24, 5.12, 11.53], [-6.87, 3.41, 12.26], [-9.61, 3.41, 12.26], [-5.49, 0.05, 12.26], [-8.24, 1.69, 13.0], [-5.49, 3.99, 14.03], [-9.61, 2.28, 14.77], [-6.87, 2.28, 14.77], [-8.24, 5.63, 14.77], [-5.49, 0.57, 15.5], [-8.24, 2.87, 16.54], [-6.87, 1.15, 17.27], [-9.61, 1.15, 17.27], [-5.49, 4.5, 17.27], [-8.24, 6.14, 18.01], [-5.49, 1.74, 19.04], [-9.61, 0.03, 19.78], [-6.87, 0.03, 19.78], [-8.24, 3.38, 19.78], [-5.49, 5.01, 20.51], [-8.24, 0.61, 21.55], [-6.87, 5.6, 22.28], [-9.61, 5.6, 22.28], [-5.49, 2.25, 22.28], [-8.23, 3.91, 22.94], [-5.45, 6.14, 24.07], [-9.61, 4.47, 24.77], [-6.87, 4.46, 24.77], [-8.25, 1.12, 24.83], [-5.38, 2.68, 25.6], [-8.22, 4.88, 26.46], [-6.91, 3.25, 27.23], [-9.56, 3.27, 27.22], [-0.01, 0.02, 27.26], [-8.24, 1.51, 27.51], [-1.59, 6.39, 53.48], [-1.82, 2.97, 52.42], [-4.64, 1.53, 51.55], [-3.4, 4.69, 51.45], [-0.79, 1.33, 50.79], [-10.79, 4.52, 50.49], [-8.48, 0.68, 50.14], [-2.42, 6.35, 49.9], [-7.9, 3.96, 49.11], [-2.93, 2.79, 48.74], [-5.17, 5.54, 48.47], [-6.29, 2.21, 48.29], [-8.83, 5.54, 47.42], [-9.95, 2.21, 47.26], [-1.19, 6.09, 46.89], [-7.22, 0.6, 46.63], [-1.73, 2.78, 45.75], [-6.66, 4.0, 45.48], [-4.46, 1.17, 45.11], [-3.34, 4.52, 44.97], [-0.8, 1.19, 44.08], [-10.68, 4.51, 43.94], [-8.45, 0.63, 43.56], [-2.42, 6.13, 43.3], [-7.9, 3.95, 42.42], [-2.96, 2.72, 42.16], [-5.18, 5.56, 41.78], [-6.29, 2.21, 41.65], [-8.83, 5.54, 40.74], [-9.95, 2.21, 40.61], [-1.19, 6.09, 40.24], [-7.22, 0.6, 39.98], [-1.73, 2.78, 39.1], [-6.66, 4.0, 38.82], [-4.46, 1.17, 38.46], [-3.34, 4.52, 38.32], [-0.8, 1.19, 37.42], [-10.68, 4.51, 37.29], [-8.45, 0.63, 36.91], [-2.42, 6.13, 36.65], [-7.9, 3.95, 35.77], [-2.96, 2.72, 35.51], [-5.17, 5.58, 35.01], [-6.34, 2.17, 34.94], [-8.93, 5.56, 34.23], [-10.11, 2.23, 33.97], [-1.15, 5.89, 33.3], [-7.4, 0.61, 33.31], [-1.91, 2.62, 32.4], [-7.01, 3.96, 32.31], [-4.7, 1.14, 31.53], [-3.63, 4.36, 31.94], [-1.32, 1.08, 30.6], [-0.1, 4.07, 29.34], [-2.81, 5.79, 30.15], [-5.39, 4.24, 29.05]], "relaxed_positions_A": [[-2.75, 0.8, 7.0], [-1.44, 5.79, 7.34], [-4.06, 5.79, 7.34], [-0.01, 2.23, 7.36], [-2.75, 4.15, 7.98], [-0.0, 6.31, 8.93], [-4.1, 4.52, 9.75], [-1.4, 4.52, 9.74], [-2.75, 1.18, 9.73], [-10.99, 2.85, 10.43], [-2.75, 5.12, 11.53], [-1.37, 3.41, 12.26], [-4.12, 3.41, 12.26], [0.0, 0.05, 12.26], [-2.75, 1.69, 13.0], [0.0, 3.99, 14.03], [-4.12, 2.28, 14.77], [-1.37, 2.28, 14.77], [-2.75, 5.63, 14.77], [0.0, 0.57, 15.5], [-2.75, 2.87, 16.54], [-1.37, 1.15, 17.27], [-4.12, 1.15, 17.27], [0.0, 4.5, 17.27], [-2.75, 6.14, 18.01], [0.0, 1.74, 19.04], [-4.12, 0.03, 19.78], [-1.37, 0.03, 19.78], [-2.75, 3.38, 19.78], [0.0, 5.01, 20.51], [-2.75, 0.61, 21.55], [-1.37, 5.6, 22.28], [-4.12, 5.6, 22.28], [0.0, 2.25, 22.28], [-2.74, 3.88, 23.03], [-0.05, 6.19, 24.07], [-4.09, 4.49, 24.81], [-1.38, 4.48, 24.8], [-2.76, 1.11, 24.73], [-10.99, 2.77, 25.58], [-2.71, 4.92, 26.62], [-1.34, 3.3, 27.28], [-4.01, 3.28, 27.28], [-5.59, 0.17, 27.36], [-2.45, 1.52, 27.94], [-8.24, 0.8, 7.0], [-6.93, 5.79, 7.34], [-9.55, 5.79, 7.34], [-5.5, 2.23, 7.36], [-8.24, 4.15, 7.98], [-5.5, 6.31, 8.93], [-9.59, 4.52, 9.75], [-6.89, 4.52, 9.74], [-8.24, 1.18, 9.73], [-5.49, 2.85, 10.43], [-8.24, 5.12, 11.53], [-6.87, 3.41, 12.26], [-9.61, 3.41, 12.26], [-5.49, 0.05, 12.26], [-8.24, 1.69, 13.0], [-5.49, 3.99, 14.03], [-9.61, 2.28, 14.77], [-6.87, 2.28, 14.77], [-8.24, 5.63, 14.77], [-5.49, 0.57, 15.5], [-8.24, 2.87, 16.54], [-6.87, 1.15, 17.27], [-9.61, 1.15, 17.27], [-5.49, 4.5, 17.27], [-8.24, 6.14, 18.01], [-5.49, 1.74, 19.04], [-9.61, 0.03, 19.78], [-6.87, 0.03, 19.78], [-8.24, 3.38, 19.78], [-5.49, 5.01, 20.51], [-8.24, 0.61, 21.55], [-6.87, 5.6, 22.28], [-9.61, 5.6, 22.28], [-5.49, 2.25, 22.28], [-8.22, 3.92, 22.98], [-5.43, 6.15, 24.08], [-9.61, 4.49, 24.78], [-6.88, 4.47, 24.78], [-8.28, 1.14, 24.85], [-5.34, 2.68, 25.68], [-8.21, 4.9, 26.46], [-6.91, 3.27, 27.26], [-9.55, 3.29, 27.22], [-0.04, 0.07, 27.26], [-8.22, 1.55, 27.55], [-1.61, 6.38, 53.41], [-1.85, 2.96, 52.36], [-4.66, 1.52, 51.49], [-3.42, 4.67, 51.39], [-0.82, 1.31, 50.73], [-10.81, 4.51, 50.42], [-8.5, 0.67, 50.08], [-2.44, 6.34, 49.84], [-7.92, 3.95, 49.05], [-2.95, 2.78, 48.68], [-5.2, 5.53, 48.4], [-6.32, 2.19, 48.23], [-8.86, 5.52, 47.35], [-9.97, 2.19, 47.2], [-1.21, 6.07, 46.83], [-7.24, 0.59, 46.56], [-1.75, 2.76, 45.69], [-6.69, 3.99, 45.41], [-4.48, 1.15, 45.04], [-3.36, 4.51, 44.91], [-0.82, 1.17, 44.01], [-10.7, 4.5, 43.88], [-8.47, 0.62, 43.5], [-2.44, 6.12, 43.24], [-7.93, 3.93, 42.36], [-2.99, 2.71, 42.1], [-5.21, 5.54, 41.72], [-6.31, 2.2, 41.59], [-8.85, 5.52, 40.68], [-9.97, 2.19, 40.55], [-1.21, 6.07, 40.18], [-7.24, 0.59, 39.91], [-1.75, 2.76, 39.04], [-6.69, 3.99, 38.76], [-4.48, 1.15, 38.39], [-3.36, 4.51, 38.26], [-0.82, 1.17, 37.36], [-10.7, 4.5, 37.23], [-8.47, 0.62, 36.85], [-2.44, 6.12, 36.59], [-7.93, 3.93, 35.71], [-2.99, 2.71, 35.44], [-5.19, 5.57, 34.99], [-6.36, 2.15, 34.86], [-8.96, 5.54, 34.14], [-10.1, 2.19, 33.97], [-1.17, 5.92, 33.35], [-7.39, 0.57, 33.22], [-1.89, 2.68, 32.34], [-7.03, 3.94, 32.28], [-4.64, 1.1, 31.56], [-3.63, 4.37, 31.88], [-1.26, 1.1, 30.6], [0.01, 4.08, 29.41], [-2.7, 5.74, 30.08], [-5.43, 4.3, 29.1]], "largest_force_eV_per_A": 0.04}, "notes_on_the_results": {"warnings": ["KAs's bare levels, and so the dipole, are those of its partly filled plane, and may be far from a real surface's. So may the line-up, where the crystals hardly bond.", "The joined cell has rearranged, moving an atom of K in KAs by 2.9 Å, and another search could end elsewhere.", "The comparison with measurements had no search of the whole zone, and took every spin–orbit shift from r²SCAN, so it doesn't test how the edges of Bi₂O₂Se are found here."], "why_null": "Values of valence_offset_eV, conduction_offset_eV, interface_dipole_eV and alignment that aren't known to be sound are left out."}, "run_times": ["structure search with the learned potential PET-MAD and D3 (146 atoms): 560 s on 16 vCPUs (AMD EPYC).", "r²SCAN+rVV10 potentials and edges of a bulk crystal in our DFT code, 2 runs (5 to 16 atoms): 5 to 16 s each on 16 vCPUs (AMD EPYC, Intel Xeon).", "HSE06 band edges of a bulk crystal in our DFT code, 2 runs (5 to 16 atoms): 6 to 13 s each on 16 vCPUs (AMD EPYC).", "r²SCAN+rVV10 relaxation of a slab in our DFT code, 3 runs (56 to 146 atoms): 169 to 1,431 s each on 16 vCPUs (Intel Xeon).", "r²SCAN+rVV10 single point of a slab in our DFT code, 3 runs (56 to 146 atoms): 41 to 321 s each on 16 vCPUs (Intel Xeon).", "HSE06 band edges of Bi₂O₂Se, at listed points and over the zone, in our DFT code (5 atoms): 14 s on 16 vCPUs (AMD EPYC).", "HSE06 band edges of Bi₂O₂Se over the zone, without and with spin–orbit coupling, each started from r²SCAN, in our DFT code (5 atoms): 34 s on 16 vCPUs (Intel Xeon).", "HSE06 band edges of KAs, at listed points and over the zone, in our DFT code (16 atoms): 25 s on 16 vCPUs (Intel Xeon)."]}